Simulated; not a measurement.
{"series": "Ideal strengths of Fe2P-type Pd2Si", "what_changes": "the load", "about": "These values are gathered from the members' own records, and the series may have further members that aren't given here. A pair of members is compared in the methods that have both. The methods disagree on it if two put it in opposite orders, each by more than any stated margin, and it's otherwise too close to tell if one is within that margin. Signs are counted likewise. A percentage is null where the mean size is within the margin. Agreement between methods doesn't show that they're right.", "quantities": [{"quantity": "the peak stress, in GPa", "methods_and_checks": [{"for": ["tension along [0 0 0 1]", "tension along [1 0 -1 0]", "tension along [2 -1 -1 0]"], "about": "The ideal strength is the first peak of the true stress against the engineering strain, along a path that keeps the cell's periodicity and the symmetry that the load leaves. It is an upper bound for a crystal with no defects, and real ones usually fail far below it. Each functional followed its own path in VASP 6.6.1 (a patched build). On the cases calculated so far, the main method missed its check against published measurements, most of them taken from abstracts or at second hand: the limit in tension should be at least the strength of the best whiskers, nanowires and sheets, and was 2.4 times that at the median of 31 axes. But it was over 10% below in 5, mostly fcc metals along [1 1 0], whose measurements are themselves doubtful. Over all, the order was right in 84% of the pairs whose measurements differ by over 30%."}, {"for": ["shear on (0 0 0 1) along [-1 2 -1 0]", "shear on (0 1 -1 0) along [0 0 0 1]", "shear on (1 1 -2 0) along [0 0 0 1]"], "about": "The ideal strength is the first peak of the true stress against the engineering strain, along a path that keeps the cell's periodicity and the symmetry that the load leaves. It is an upper bound for a crystal with no defects, and real ones usually fail far below it. Each functional followed its own path in VASP 6.6.1 (a patched build). On the cases calculated so far, the main method missed its check against published measurements, most of them taken from abstracts or at second hand: a crystal's lowest limit in shear differed from the stress at an indenter's first pop-in by 38% (1.9 GPa) at the median of 22 crystals, and was the higher in 12, and the order was right in 83% of the pairs whose measurements differ by over 30%."}], "members": [{"member": "tension along [0 0 0 1]", "note": "In r²SCAN the path becomes unstable at about 12.1% strain and 10.1 GPa, which is 42% of its highest stress, by a soft phonon at Γ. Beyond that the crystal would leave this path. It may fail there, or turn into a less symmetric form that carries more, which wasn't followed.", "r2SCAN": 23.7, "PBEsol": 26.9, "RPBE": 20.4}, {"member": "tension along [1 0 -1 0]", "note": "In r²SCAN the path becomes unstable at about 4.0% strain and 4.18 GPa, which is 28% of its highest stress, by a soft phonon at q = (0, 0, 0.5). Beyond that the crystal would leave this path. It may fail there, or turn into a less symmetric form that carries more, which wasn't followed. In RPBE the structure changes abruptly, or the stress dips, just past 27.5% strain and 10.6 GPa, so its highest stress may be another form's.", "r2SCAN": 15.2, "PBEsol": 18.7, "RPBE": 11.8}, {"member": "tension along [2 -1 -1 0]", "r2SCAN": 7.29, "PBEsol": 6.94, "RPBE": 5.98}, {"member": "shear on (0 0 0 1) along [-1 2 -1 0]", "r2SCAN": 10.0, "PBEsol": 11.4, "RPBE": 8.84}, {"member": "shear on (0 1 -1 0) along [0 0 0 1]", "note": "In r²SCAN the path becomes unstable at very roughly 8.1% strain and 7.87 GPa, which is 61% of its highest stress, by a long elastic wave that runs along about (-0.1, 0, 1) in x, y and z and moves the atoms along (0, 1, 0). The tests place it only between 6.95 and 9.88 GPa. Beyond that the crystal would leave this path. It may fail there, or turn into a less symmetric form that carries more, which wasn't followed.", "r2SCAN": 12.9, "PBEsol": 13.5, "RPBE": 11.5}, {"member": "shear on (1 1 -2 0) along [0 0 0 1]", "r2SCAN": 11.8, "PBEsol": 12.9, "RPBE": 10.8}], "agreement": {"margin": 0.2, "all methods": {"on_each_member's_sign": {"agree": 6, "disagree": 0}, "on_each_pair's_order": {"agree": 15, "disagree": 0}}, "PBEsol against r2SCAN": {"on_each_member's_sign": {"agree": 6, "disagree": 0}, "on_each_pair's_order": {"agree": 15, "disagree": 0}, "mean_difference": 1.57, "mean_absolute_difference_as_percent_of_the_mean_size": 12.5, "mean_absolute_difference_in_changes_between_members_as_percent_of_their_mean_size": 27.7}, "RPBE against r2SCAN": {"on_each_member's_sign": {"agree": 6, "disagree": 0}, "on_each_pair's_order": {"agree": 15, "disagree": 0}, "mean_difference": -1.93, "mean_absolute_difference_as_percent_of_the_mean_size": 14.3, "mean_absolute_difference_in_changes_between_members_as_percent_of_their_mean_size": 18.7}}}, {"quantity": "the strain at the peak, in per cent", "methods_and_checks": [{"for": ["tension along [0 0 0 1]", "tension along [1 0 -1 0]", "tension along [2 -1 -1 0]"], "about": "The ideal strength is the first peak of the true stress against the engineering strain, along a path that keeps the cell's periodicity and the symmetry that the load leaves. It is an upper bound for a crystal with no defects, and real ones usually fail far below it. Each functional followed its own path in VASP 6.6.1 (a patched build). On the cases calculated so far, the main method missed its check against published measurements, most of them taken from abstracts or at second hand: the limit in tension should be at least the strength of the best whiskers, nanowires and sheets, and was 2.4 times that at the median of 31 axes. But it was over 10% below in 5, mostly fcc metals along [1 1 0], whose measurements are themselves doubtful. Over all, the order was right in 84% of the pairs whose measurements differ by over 30%."}, {"for": ["shear on (0 0 0 1) along [-1 2 -1 0]", "shear on (0 1 -1 0) along [0 0 0 1]", "shear on (1 1 -2 0) along [0 0 0 1]"], "about": "The ideal strength is the first peak of the true stress against the engineering strain, along a path that keeps the cell's periodicity and the symmetry that the load leaves. It is an upper bound for a crystal with no defects, and real ones usually fail far below it. Each functional followed its own path in VASP 6.6.1 (a patched build). On the cases calculated so far, the main method missed its check against published measurements, most of them taken from abstracts or at second hand: a crystal's lowest limit in shear differed from the stress at an indenter's first pop-in by 38% (1.9 GPa) at the median of 22 crystals, and was the higher in 12, and the order was right in 83% of the pairs whose measurements differ by over 30%."}], "members": [{"member": "tension along [0 0 0 1]", "note": "In r²SCAN the path becomes unstable at about 12.1% strain and 10.1 GPa, which is 42% of its highest stress, by a soft phonon at Γ. Beyond that the crystal would leave this path. It may fail there, or turn into a less symmetric form that carries more, which wasn't followed.", "r2SCAN": 42.5, "PBEsol": 45.0, "RPBE": 40.0}, {"member": "tension along [1 0 -1 0]", "note": "In r²SCAN the path becomes unstable at about 4.0% strain and 4.18 GPa, which is 28% of its highest stress, by a soft phonon at q = (0, 0, 0.5). Beyond that the crystal would leave this path. It may fail there, or turn into a less symmetric form that carries more, which wasn't followed. In RPBE the structure changes abruptly, or the stress dips, just past 27.5% strain and 10.6 GPa, so its highest stress may be another form's.", "r2SCAN": 50.0, "PBEsol": 52.5, "RPBE": 47.5}, {"member": "tension along [2 -1 -1 0]", "r2SCAN": 14.3, "PBEsol": 12.5, "RPBE": 13.8}, {"member": "shear on (0 0 0 1) along [-1 2 -1 0]", "r2SCAN": 15.4, "PBEsol": 15.2, "RPBE": 15.4}, {"member": "shear on (0 1 -1 0) along [0 0 0 1]", "note": "In r²SCAN the path becomes unstable at very roughly 8.1% strain and 7.87 GPa, which is 61% of its highest stress, by a long elastic wave that runs along about (-0.1, 0, 1) in x, y and z and moves the atoms along (0, 1, 0). The tests place it only between 6.95 and 9.88 GPa. Beyond that the crystal would leave this path. It may fail there, or turn into a less symmetric form that carries more, which wasn't followed.", "r2SCAN": 16.7, "PBEsol": 15.8, "RPBE": 16.7}, {"member": "shear on (1 1 -2 0) along [0 0 0 1]", "r2SCAN": 15.1, "PBEsol": 15.8, "RPBE": 16.6}], "agreement": {"margin": 2.0, "all methods": {"on_each_member's_sign": {"agree": 6, "disagree": 0}, "on_each_pair's_order": {"agree": 10, "disagree": 0, "too_close_to_tell": 5}}, "PBEsol against r2SCAN": {"on_each_member's_sign": {"agree": 6, "disagree": 0}, "on_each_pair's_order": {"agree": 10, "disagree": 0, "too_close_to_tell": 5}, "mean_difference": 0.467, "mean_absolute_difference_as_percent_of_the_mean_size": 5.6, "mean_absolute_difference_in_changes_between_members_as_percent_of_their_mean_size": 12.4}, "RPBE against r2SCAN": {"on_each_member's_sign": {"agree": 6, "disagree": 0}, "on_each_pair's_order": {"agree": 10, "disagree": 0, "too_close_to_tell": 5}, "mean_difference": -0.667, "mean_absolute_difference_as_percent_of_the_mean_size": 4.5, "mean_absolute_difference_in_changes_between_members_as_percent_of_their_mean_size": 10.7}}}]}